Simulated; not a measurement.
{"formula": "Y2Ni3AuSn4", "space_group": "P-4m2", "property": "plasma frequency and Fermi velocity", "method": {"name": "r²SCAN", "program": "The DFT code and BoltzTraP2 26.3.1", "known_error": "In our tests on 28 metals, its plasma frequencies missed the measured ones by 13% in the median and were mostly too high, most of all in the magnets Fe and FeSn, at 1.7 and 2.6 times the measured."}, "notes": ["BoltzTraP2 interpolated the bands from 660 irreducible k-points. The sums over the Fermi surface are at 300 K, without spin–orbit coupling. The plasma frequency is Drude's, unscreened. All electrons are taken to have one mean free path λ, which isn't calculated. Correlations that make electrons heavier are left out."], "values": {"plasma_frequency_eV": 4.82, "rms_fermi_velocity_1e5_m_per_s": 6.66, "resistivity_times_mean_free_path_1e-16_ohm_m2": 14.5, "lowest_plasma_frequency_eV": 4.45, "highest_plasma_frequency_eV": 5.0, "resistivity_times_mean_free_path_along_best_axis_1e-16_ohm_m2": 13.2, "resistivity_times_mean_free_path_along_worst_axis_1e-16_ohm_m2": 18.2}, "structure": {"cell": {"a": 4.384, "c": 10.398}, "sites": [["Y", "2g", 0, 0.5, 0.2486], ["Ni", "1a", 0, 0, 0], ["Ni", "2g", 0, 0.5, 0.622], ["Au", "1b", 0.5, 0.5, 0], ["Sn", "1c", 0.5, 0.5, 0.5], ["Sn", "1d", 0, 0, 0.5], ["Sn", "2g", 0, 0.5, 0.8562]], "relaxed_in": "r²SCAN", "starting_structure": "a guess, made by putting other elements into a known structure and scaling its cell"}, "ground_state": {"method": "r²SCAN", "program": "dft", "energy_above_hull_meV_per_atom": 94, "magnetic_order": "none"}, "notes_on_the_results": {"notes": ["The plasma frequency is 5.00 eV in the ab plane and 4.45 along c, with a root mean square of 4.82. On their own k-mesh, these sums have 0.40 states per eV and atom at the Fermi level.", "The resistivity times λ is 13.2 × 10⁻¹⁶ Ω m² in the ab plane and 18.2 along c, with a harmonic mean of 14.5."]}, "run_times": {"this_property": ["r²SCAN single point with band energies (10 atoms, 256 k-points, bands at 50 k-points): 40 s on 4 vCPUs (Intel Xeon).", "r²SCAN single point with band energies, 6 runs (10 atoms, 256 k-points): from 8 s (bands at 115 k-points) to 53 s (bands at 320 k-points) on 16 vCPUs, summing to 3.2 min.", "BoltzTraP2, band interpolation and Boltzmann transport, 4 runs (10 atoms, 6 bands): from 4 s (50 irreducible k-points) to 5 s (252 irreducible k-points) on 4 vCPUs (AMD EPYC), summing to 18 s.", "Together these used 56 vCPU-minutes."]}}